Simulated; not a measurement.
{"title": "Ordered monolayers of R–PO(OH)₂ (R = phenyl) on bare Ag(111)", "method": "Plane-wave PAW DFT in VASP 6.6.1, at 0 K with no vibrations. rev-vdW-DF2 relaxed the structures, and r²SCAN+rVV10, optB88-vdW and BEEF-vdW are single points on those. The three vdW-DFs use VASP's recommended PAW datasets at 500 eV, and r²SCAN+rVV10 harder ones at 600 eV. The single points have real-space projectors, a dipole correction and on a metal a finer mesh of k-points than the relaxations. Smearing is Gaussian, of 0.15 eV on a metal and otherwise 0.03, and energies are extrapolated to none. At each density, rigid molecules with extended chains were packed from random starts, the learned potential PET-MAD-S with D3 relaxed and varied the best of those, and DFT relaxed the lowest few. The free molecule is the lowest of up to four conformers, with its chain extended. A second search on the potential began from the lowest arrangements of the heads and their protons that it had found with ethyl tails.", "known_errors": "This kind of calculation missed our marks against measured monolayers, each of which was compared at its measured density, or else at the one with the lowest energy per molecule. For 33 layers the change of work function was off by 0.5 to 0.6 eV (69 to 87%, by the functional), mostly too negative, which is about as poor as guessing one value. Only 8 of those were measured from a clean face, and there rev-vdW-DF2 was off by 0.4 eV (56%). The tilts of 22 were off by 23° (109%), mostly too large. The thicknesses of 13 were off by 18%, and the densities of 18 by 19%, both mostly too small. The energies are unchecked. A second, harder search of 55 random layers found a packing over 0.1 eV lower for 3 of them, by up to 0.3 eV (16%). It moved their changes of work function, which depend strongly on the packing, by about 0.14 eV (12%) on average, and by up to 1.6 eV. Finer k-points moved 16 layers' energies by at most 0.02 eV (0.3% on average). The layer is a perfect crystal with at most three molecules in its cell, on a flat face. So small a cell can space the heads unevenly, which overstates a layer's crowding. A real layer has disordered chains, domains and pinholes, and may rebuild the face, as thiolates do on Cu, Ag and Au by binding adatoms. The search started from the stated form of the head, with acidic protons free to move, so another form may be lower. No barrier to forming the layer, or to its falling apart, was calculated. The energies leave out the entropy that a gas loses on binding, and any solvent, so they don't by themselves say which density forms. ", "face": {"name": "bare Ag(111)", "made": "The slab was cut from the bulk crystal, with 4 atomic layers. The lowest 2 are held at the bulk's places. It keeps the lattice constants of r²SCAN+rVV10, and was relaxed again in each layer's own cell."}, "molecule": {"formula": "C₆H₇O₃P", "smiles": "OP(=O)(O)c1ccccc1", "R": "phenyl"}, "equation": "R–PO(OH)₂ → RPO₃H* + ½ H₂", "notation": "* marks what is on the face, and a negative energy is downhill from the clean face and the gas. A tilt is from the face's normal, and the thickness runs from the clean face's highest atom to each molecule's highest, both other than H, and is averaged over the cell's molecules. The change of work function is that of the vacuum level over the face, against that under the slab.", "layers": [{"molecules_per_nm²": 4.63, "area_per_molecule_Å²": 21.6, "molecules_in_the_cell": 2, "k_points": "5×8", "energy_of_the_equation_per_molecule_eV": {"rev-vdW-DF2": -1.47, "r²SCAN+rVV10": -1.79, "optB88-vdW": -1.77, "BEEF-vdW": -0.94}, "energy_per_area_in_rev-vdW-DF2_eV_per_nm²": -6.8, "change_of_work_function_eV": {"rev-vdW-DF2": -0.82, "r²SCAN+rVV10": -0.74, "optB88-vdW": -0.78, "BEEF-vdW": -0.59}, "work_function_of_the_clean_slab_eV": {"rev-vdW-DF2": 4.78, "r²SCAN+rVV10": 4.53, "optB88-vdW": 4.79, "BEEF-vdW": 4.65}, "tilt_of_each_tail_degrees": [11, 11], "thickness_Å": 7.3, "each_molecule's_bonds_to_the_face_Å": ["O–Ag 2.21, O–Ag 2.29, O–Ag 2.56", "O–Ag 2.21, O–Ag 2.29, O–Ag 2.55"], "packings_relaxed_with_the_potential": 236, "DFT's_other_packings_above_it_eV_per_molecule": [0.13, 0.13]}, {"molecules_per_nm²": 3.97, "area_per_molecule_Å²": 25.2, "molecules_in_the_cell": 2, "k_points": "4×9", "energy_of_the_equation_per_molecule_eV": {"rev-vdW-DF2": -1.42, "r²SCAN+rVV10": -1.71, "optB88-vdW": -1.7, "BEEF-vdW": -0.98}, "energy_per_area_in_rev-vdW-DF2_eV_per_nm²": -5.6, "change_of_work_function_eV": {"rev-vdW-DF2": -0.67, "r²SCAN+rVV10": -0.62, "optB88-vdW": -0.62, "BEEF-vdW": -0.46}, "work_function_of_the_clean_slab_eV": {"rev-vdW-DF2": 4.8, "r²SCAN+rVV10": 4.55, "optB88-vdW": 4.81, "BEEF-vdW": 4.67}, "tilt_of_each_tail_degrees": [46, 14], "thickness_Å": 6.9, "each_molecule's_bonds_to_the_face_Å": ["O–Ag 2.22, O–Ag 2.36, O–Ag 2.41", "O–Ag 2.31, O–Ag 2.31"], "packings_relaxed_with_the_potential": 240, "DFT's_other_packings_above_it_eV_per_molecule": [0.04, 0.05, 0.05, 0.07]}, {"molecules_per_nm²": 3.47, "area_per_molecule_Å²": 28.8, "molecules_in_the_cell": 1, "k_points": "7×8", "energy_of_the_equation_per_molecule_eV": {"rev-vdW-DF2": -1.32, "r²SCAN+rVV10": -1.62, "optB88-vdW": -1.58, "BEEF-vdW": -0.97}, "energy_per_area_in_rev-vdW-DF2_eV_per_nm²": -4.6, "change_of_work_function_eV": {"rev-vdW-DF2": -0.72, "r²SCAN+rVV10": -0.68, "optB88-vdW": -0.69, "BEEF-vdW": -0.52}, "work_function_of_the_clean_slab_eV": {"rev-vdW-DF2": 4.81, "r²SCAN+rVV10": 4.57, "optB88-vdW": 4.82, "BEEF-vdW": 4.68}, "tilt_of_each_tail_degrees": [28], "thickness_Å": 6.9, "each_molecule's_bonds_to_the_face_Å": ["O–Ag 2.33, O–Ag 2.36, O–Ag 2.48"], "packings_relaxed_with_the_potential": 212, "DFT's_other_packings_above_it_eV_per_molecule": [0.02]}], "between_the_densities": {"molecules_per_nm²_with_the_lowest_energy_per_molecule": {"rev-vdW-DF2": 4.63, "r²SCAN+rVV10": 4.63, "optB88-vdW": 4.63, "BEEF-vdW": 3.97}, "one_density_is_within_0.05_eV_of_the_lowest_in_every_method": true, "energy_of_each_added_molecule_eV": {"from 3.47 to 3.97 per nm²": {"rev-vdW-DF2": -2.1, "r²SCAN+rVV10": -2.4, "optB88-vdW": -2.6, "BEEF-vdW": -1.0}, "from 3.97 to 4.63 per nm²": {"rev-vdW-DF2": -1.8, "r²SCAN+rVV10": -2.3, "optB88-vdW": -2.1, "BEEF-vdW": -0.7}}, "note": "An added molecule's energy is a small difference between two layers, which magnifies their errors several times."}, "structure_of_one_layer": {"molecules_per_nm²": 4.63, "cell_Å": [[-8.648, 0.0, 0.0], [0.0, -4.993, 0.0], [0.0, 0.0, 36.0]], "atoms_Å": ["Ag -2.88 -3.33 1.00 held", "Ag -1.44 -4.16 3.35 held", "Ag 0.00 -5.00 5.73", "Ag -7.20 -0.86 8.07", "Ag 0.00 -3.33 1.00 held", "Ag -7.21 -4.16 3.35 held", "Ag -5.77 -5.00 5.74", "Ag -4.33 -0.85 8.09", "Ag -1.44 -0.83 1.00 held", "Ag 0.00 -1.66 3.35 held", "Ag -7.20 -2.51 5.74", "Ag -5.77 -3.36 8.07", "Ag -5.77 -3.33 1.00 held", "Ag -4.32 -4.16 3.35 held", "Ag -2.89 -5.02 5.72", "Ag -1.45 -0.88 8.02", "Ag -7.21 -0.83 1.00 held", "Ag -5.77 -1.66 3.35 held", "Ag -4.33 -2.51 5.73", "Ag -2.87 -3.38 8.02", "Ag -4.32 -0.83 1.00 held", "Ag -2.88 -1.66 3.35 held", "Ag -1.44 -2.52 5.72", "Ag 0.01 -3.34 8.09", "O 1.19 -0.54 10.24", "P -0.14 -0.15 10.85", "O -1.38 -0.88 10.31", "O -0.37 1.42 10.60", "C -0.05 -0.42 12.62", "C -0.80 0.36 13.51", "C -0.75 0.10 14.88", "C 0.04 -0.95 15.36", "C 0.79 -1.73 14.48", "C 0.75 -1.47 13.11", "H -1.36 1.66 10.60", "H -1.41 1.19 13.14", "H -1.33 0.72 15.57", "H 0.08 -1.16 16.44", "H 1.41 -2.55 14.85", "H 1.33 -2.07 12.40", "O -2.95 -3.38 10.31", "P -4.19 -2.65 10.85", "O -5.52 -3.04 10.24", "O -3.96 -1.07 10.60", "C -4.28 -2.91 12.62", "C -5.08 -3.96 13.11", "C -5.12 -4.22 14.48", "C -4.37 -3.44 15.36", "C -3.57 -2.40 14.88", "C -3.53 -2.14 13.51", "H -2.96 -0.84 10.60", "H -5.67 -4.56 12.41", "H -5.75 -5.03 14.85", "H -4.41 -3.64 16.44", "H -2.99 -1.78 15.56", "H -2.91 -1.31 13.14"]}, "run_times": ["rev-vdW-DF2 relaxation of a molecule in VASP, with the learned potential PET-MAD-S choosing the steps, 2 runs (17 atoms): 363 to 450 s each on 32 vCPUs (AMD EPYC, Intel Xeon).", "single points of a molecule in VASP, in rev-vdW-DF2, optB88-vdW, BEEF-vdW (17 atoms): 207 s on 32 vCPUs (Intel Xeon).", "single points of a molecule in VASP, in r²SCAN+rVV10 (17 atoms): 248 s on 32 vCPUs (AMD EPYC).", "rev-vdW-DF2 relaxation of a molecule in VASP, with the learned potential PET-MAD-S choosing the steps (2 atoms): 160 s on 8 vCPUs (AMD EPYC).", "single points of a molecule in VASP, in rev-vdW-DF2, optB88-vdW, BEEF-vdW (2 atoms): 206 s on 8 vCPUs (AMD EPYC).", "single points of a molecule in VASP, in r²SCAN+rVV10 (2 atoms): 183 s on 8 vCPUs (AMD EPYC).", "search over packings with the learned potential PET-MAD-S and D3, 12 runs (48 to 60 atoms): 231 to 410 s each on 32 vCPUs (AMD EPYC, Intel Xeon).", "rev-vdW-DF2 relaxation in VASP, with the learned potential PET-MAD-S choosing the steps, 8 runs (56 to 60 atoms): 588 to 2,075 s each on 32 vCPUs (AMD EPYC).", "rev-vdW-DF2 relaxation in VASP, with the learned potential PET-MAD-S choosing the steps, 11 runs (16 to 32 atoms): 318 to 871 s each on 16 vCPUs (AMD EPYC, Intel Xeon).", "single points in VASP, in rev-vdW-DF2, optB88-vdW, BEEF-vdW, 3 runs (56 to 60 atoms): 1,309 to 2,159 s each on 32 vCPUs (Intel Xeon).", "single points in VASP, in rev-vdW-DF2, optB88-vdW, BEEF-vdW, 7 runs (16 to 32 atoms): 820 to 2,158 s each on 16 vCPUs (AMD EPYC, Intel Xeon).", "single points in VASP, in r²SCAN+rVV10, 6 runs (16 to 60 atoms): 1,080 to 3,576 s each on 32 vCPUs (AMD EPYC, Intel Xeon).", "single points in VASP, in rev-vdW-DF2, with spin, 2 runs (56 to 60 atoms): 639 to 647 s each on 32 vCPUs (AMD EPYC, Intel Xeon).", "search over packings with the learned potential PET-MAD-S and D3, 6 runs (28 to 32 atoms): 164 to 348 s each on 16 vCPUs (AMD EPYC, Intel Xeon).", "single points in VASP, in rev-vdW-DF2, with spin (32 atoms): 524 s on 16 vCPUs (AMD EPYC)."]}